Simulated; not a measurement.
{"property": "local vibrational modes of a defect", "host": "wurtzite AlN", "formula": "AlN", "defect": "B on a site of Al paired with Ge on a site of Al", "symbol": "B_Al–Ge_Al", "charge": "-1", "space_group_of_the_host": "P6_3mc", "series": ["Local modes of B on a site of Al paired with another defect, in wurtzite AlN", "Local modes of B_Al–Ge_Al in wurtzite AlN, by charge", "Local modes of B_Al–Ge_Al(-1) across hosts"], "method": "Every value is calculated by DFT, and not measured, in the plane-wave PAW program VASP 6.6.1, and is in the meta-GGA r²SCAN unless it's under another method's name. The cell has 72 sites, on the lattice of r²SCAN in our DFT code, with one mean-value k-point, a cutoff of 500 eV and the PAW files Al, B_GW, Ge_d and N_GW_new. Its charge has a uniform background, and its forces no correction for that. Each run began with a rough one in PBEsol, from neutral atoms, whose mismatch in charge can set off a BRMIX warning there. The form and spin that it starts from were the lowest at this charge in HSE06, in a search of many sites, shapes and spins in our DFT code, on an earlier build, in which this charge is stable for some Fermi levels. That leaves out states whose carrier spreads into the host's bands. Such a search misses a lower form in about 4% of cases. r²SCAN relaxed that start, and moved the light atom (B#1) by ±0.02 Å along three axes. The other force constants began as the perfect supercell's in r²SCAN, with guessed springs for new bonds. Those that a local mode needs were then calculated, by further moves along it, until at least 95% of it lay along calculated moves. That analysis is by our own code. To compare methods, the screened hybrid HSE06 and the GGAs PBEsol and RPBE were each set to relax the defect in that cell, and to move it there along the highest of those modes, up to three (only the highest of a degenerate set), allowing for a small change in their shape. All keep that one lattice. Each method's own would change its values. There is no dispersion term, spin–orbit coupling, temperature or zero-point expansion of the lattice.", "lab_check": "For modes of heavier atoms, r²SCAN passed a check against 45 measured lines in semiconductors, with none in an oxide. It found no mode for one. Its harmonic values of the rest were 2.0% off on average and 9% at worst, and its changes between defects in one host were 8% off, with the right sign in 269 of the 270 that were over 3%. HSE06 was about 2% off, and PBEsol and RPBE 3 to 4% too low. Over both H and heavier atoms, 45 isotope shifts were 4.6% off. Most of the measured lines were read in abstracts, reviews and tables, and no mode in a gap of the host's bands was among them.", "known_error": "In 95 defects in oxides, nitrides and other crystals with wide gaps, a cell of about twice this size changed local modes by 0.5% on average and 2.6% at most, but for one that relaxed otherwise. A 2×2×2 k-mesh changed those of about 120 defects by 0.2% on average and 3% at most. Harder PAW files at 950 eV changed 115 defects' modes by 0.5% on average and 7% at most. Moving every atom changed three defects' by at most 0.2%. A mode near a band's edge can count as local in one cell and not in another, and one can be missed if it's weakly localised, above all in a gap, or if it lies mostly on a displaced neighbour. Under 1,000 cm⁻¹ HSE06's values, which come from its forces, are now and then rough. ", "definitions": "A local mode here lies outside the perfect crystal's phonon bands (over 1% above their top, or in a gap and 2.5% clear of them), and has at least 30% of its kinetic energy on the light atoms and their neighbours. The defect's other atoms may have modes of their own, which are given apart, and only where they were calculated and lie over 2% above the bands. The point group is that of the atoms within about 3 Å of the defect, to 0.05 Å. Modes that it makes degenerate are given as one, at their mean, since the cell's shape and its k-points can split them, and can lower the point group too. Wavenumbers are harmonic unless they're called anharmonic, and are for each element's commonest isotope. Whether a mode shows in infrared absorption or Raman scattering isn't calculated. A light atom's force constants and own wavenumbers are with every other atom held, along its three principal axes, and aren't lines of a spectrum. Its quartiles are those of the wavenumbers among which its kinetic energy along that axis is shared once all atoms move. Inside the host's bands these are rough, since they rest mostly on the perfect crystal's force constants, and are no sharp lines. A small v is a vacancy.", "structure_in_r²SCAN": {"shape": "One B lies 0.67 Å from a 4-fold site of Al, with 3 N at 1.38 to 1.57 Å. One Ge lies on a 4-fold site of Al, with 3 N at 2.00 to 2.02 Å. Those two atoms are 3.41 Å apart.", "point_group": "Cs", "atoms_Å": {"B#1": "0.000 0.000 0.000", "N#2": "-0.036 0.021 1.382", "N#3": "0.486 1.338 -0.670", "N#4": "-0.922 -1.084 -0.673", "Ge#5": "2.048 -1.167 2.469"}, "largest_force_left_eV/Å": 0.009}, "electrons_in_r²SCAN": {"net_spin_μB": 0, "least_gap_within_one_spin_at_the_k_point_eV": 3.02, "energies_of_other_net_spins_above_it_unrelaxed_eV": {"2 μB": 2.49}}, "top_of_the_host's_phonon_bands_in_r²SCAN": "898 cm⁻¹, from the force constants of a perfect cell of 160 sites. Those lack the long-range field of the longest longitudinal optical waves, which may lie higher, or in a gap. Without that field a gap among the optical bands can also close, and a mode in it then isn't listed.", "local_modes": [{"r²SCAN_wavenumber_cm⁻¹": 1332, "degeneracy": 1, "lies": "48% above the host's phonon bands", "motion": "It mainly stretches N#2–B#1.", "shares_of_its_kinetic_energy": {"B#1": 0.55, "N#2": 0.43}, "moves_for_a_longest_of_1": {"B#1": "0.01 0.00 -1.00", "N#2": "-0.05 0.03 0.78", "N#3": "0.00 0.02 0.05", "N#4": "-0.02 -0.01 0.05"}, "changes_of_bonds_with_those_moves": {"B#1–N#2": 1.78, "B#1–N#3": -0.43, "B#1–N#4": -0.42}, "direction_of_B#1's_move": "1° from the c axis", "isotopes_in_r²SCAN": [{"change": "¹⁰B in place of ¹¹B at B#1", "wavenumber_cm⁻¹": 1369, "shift_cm⁻¹": 36.5}, {"change": "¹⁵N in place of ¹⁴N at N#2", "wavenumber_cm⁻¹": 1313, "shift_cm⁻¹": -19.0}], "by_method_cm⁻¹": {"r²SCAN": 1332, "HSE06": 1358, "PBEsol": 1307, "RPBE": 1305}, "methods'_range_as_%_of_their_mean": 4.0}], "light_atoms_in_r²SCAN": [{"atom": "B#1", "neighbours_Å": {"N#2": 1.383, "N#3": 1.573, "N#4": 1.575}, "principal_axes": [{"axis": "0.01 -0.01 1.00", "force_constant_eV/Å²": 46.2, "own_wavenumber_cm⁻¹": 1068, "quartiles_cm⁻¹": [600, 1330, 1330]}, {"axis": "0.50 0.87 0.00", "force_constant_eV/Å²": 22.2, "own_wavenumber_cm⁻¹": 741, "quartiles_cm⁻¹": [550, 770, 910]}, {"axis": "0.87 -0.50 -0.01", "force_constant_eV/Å²": 12.9, "own_wavenumber_cm⁻¹": 565, "quartiles_cm⁻¹": [500, 530, 660]}]}], "bonds_by_method_Å": {"B#1–N#2": {"r²SCAN": 1.383, "HSE06": 1.381, "PBEsol": 1.394, "RPBE": 1.395}}, "host_crystal": {"primitive_cell_Å": ["3.1071 0.0000 0.0000", "-1.5536 2.6908 0.0000", "0.0000 0.0000 4.9789"], "supercell_matrices": {"72 sites": [[-3, -1, -1], [3, 1, -1], [0, -3, 1]]}}, "run_times": ["r²SCAN relaxation, force constants and local modes, in VASP, in the small cell (72 atoms): 2,703 s on 16 vCPUs (AMD EPYC).", "HSE06 relaxation and displacements, in VASP, in the small cell (72 atoms): 768 s on 16 vCPUs (Intel Xeon).", "PBEsol relaxation and displacements, in VASP, in the small cell (72 atoms): 212 s on 16 vCPUs (Intel Xeon).", "RPBE relaxation and displacements, in VASP, in the small cell (72 atoms): 178 s on 16 vCPUs (AMD EPYC).", "r²SCAN single point at another spin, in VASP, in the small cell (72 atoms): 99 s on 16 vCPUs (AMD EPYC)."]}